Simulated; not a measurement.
{"material": "F-43m InSb(110) on Pnma LaInO₃(100)", "family": "junctions of semiconductors and insulators", "design": {"substrate": "LaInO3", "film": "InSb", "fit": 1}, "method": "One abrupt interface between two stoichiometric slabs in vacuum, at 0 K, with the film strained to the substrate. Indices are on the axes of each space group's standard setting. Each crystal was relaxed beforehand in r²SCAN+rVV10 in VASP. The learned potential PET-MAD ranked its faces and endings, and with D3 chose the arrangement, and but for magnetic metals and some other magnets set the film's thinning and inner displacements and each slab's far face, which DFT holds as they are. r²SCAN+rVV10 in our DFT code (PAW, 480 eV, dipole correction) relaxed up to 6 Å on each side of the interface, and the same atoms of each slab alone, for up to three pairs of endings. The values are those of the pair with the highest work of separation less the cost of its two cuts, which is the potential's less what the bare slabs gain in DFT. Band edges are those of the unstrained bulk crystals in HSE06, plus any spin–orbit shift from r²SCAN in VASP, lined up by the atoms' potentials in each slab's middle, and followed to the interface along any field there.", "check_against_measurements": {"summary": "The valence offsets were compared with published measurements on 103 pairs, whatever face was measured, and the conduction offsets on 40, many of them derived from measured gaps. They were 0.91 and 0.93 eV off (root mean square). Half of the valence offsets were within 0.38 eV, but 19 missed by over 1 eV, and the worst by 3.9 eV. Sorted afterwards, those with a face that is said to be made neutral by a partly filled plane, or with a warning of a field, did no better than predicting no change, and those with a gap of over 6 eV were about 1.2 eV off. The work and the dipole are unchecked. About a fifth of the library was added after this comparison: most of its magnets, ordered alloys and semimetals, every crystal of over 24 atoms, and those with Pr, Nd or a noble gas.", "properties": {"valence offset": {"bar": "missed, with a mean error in a change of 0.92 eV, against a bar of 0.35 and 1.76 for predicting no change", "least_change_taken_as_resolved": "0.95 eV"}, "conduction offset": {"bar": "missed, with a mean error in a change of 0.70 eV, against a bar of 0.35 and 1.42 for predicting no change", "least_change_taken_as_resolved": "0.95 eV"}}}, "known_limit": "Our DFT code often warns that a k-mesh, which is shifted off Γ, lacks the crystal's symmetry. For 107 bulk crystals with that warning, the HSE06 gaps were within 0.1 eV of VASP's. Its effect on the slabs is untested.", "warnings": ["Nothing tests how far the two crystals would react in time, or whether this interface could be grown. Other faces, endings or oxygen contents can give very different values."], "caution": "Some of these results are doubtful; see the notes after them.", "substrate": {"formula": "LaInO3", "space_group": "Pnma", "lattice_lengths_A": [5.941, 8.227, 5.723], "face": "(100)", "cells_in_the_ending": 1, "outer_planes_before_relaxing": "O₂, LaO at 0.9 Å, In₂O at 1.3 Å, La at 1.5 Å", "on_the_relaxed_bare_face": "each element's outermost atom lies at a depth of 0.0 Å for O, 0.7 Å for La and 0.9 Å for In", "hse06_gap_eV": 4.35, "r2scan_rvv10_gap_without_spin_orbit_coupling_eV": 3.51, "spin_orbit_coupling_included": true, "bare_ionisation_energy_eV": 6.87, "bare_electron_affinity_eV": 2.52}, "film": {"formula": "InSb", "space_group": "F-43m", "lattice_lengths_A": [6.528, 6.528, 6.528], "face": "(110)", "cells_in_the_ending": 1, "outer_planes_before_relaxing": "InSb, InSb at 2.3 Å", "on_the_relaxed_bare_face": "each element's outermost atom lies at a depth of 0.0 Å for Sb and 0.8 Å for In", "note": "The lattice lengths are the unstrained crystal's, and the bare levels the strained film's.", "hse06_gap_eV": 0.09, "r2scan_rvv10_gap_without_spin_orbit_coupling_eV": 0.09, "spin_orbit_coupling_included": true, "bare_ionisation_energy_eV": 4.66, "bare_electron_affinity_eV": 4.57}, "fit": "3 cells of InSb(110) on 2 of LaInO₃(100), with [1-1-2] along [010], in 94.2 Å² and 200 atoms; the film is strained by +2.9% and +1.2% in the plane and −1.3% along its normal", "values": {"valence_offset_eV": 2.79, "conduction_offset_eV": -1.47, "work_of_separation_J_per_m2": 0.64, "shortest_distance_across_A": 2.13, "interface_dipole_eV": 0.58, "alignment": "straddling (type I), with the lower conduction edge in InSb and the higher valence edge in InSb"}, "standard_errors": {}, "definitions": {"valence_offset_eV": "The film's valence edge less the substrate's.", "conduction_offset_eV": "The film's conduction edge less the substrate's.", "work_of_separation_J_per_m2": "The energy to part the interface into two relaxed slabs, with the film still strained.", "shortest_distance_across_A": "The shortest distance between an atom of the substrate and one of the film.", "interface_dipole_eV": "How far joining raises the film's levels against the substrate's, from where a common vacuum level puts them."}, "search": ["the learned potential PET-MAD, with D3's dispersion, relaxed 32 placings, and has a work of separation of 0.69 J/m² for this one", "LaInO₃ ends, before relaxing and in one cell of its face, in O₂, LaO at 0.9 Å, In₂O at 1.3 Å, La at 1.5 Å", "InSb ends, before relaxing and in one cell of its face, in InSb, InSb at 2.3 Å"], "other_endings": [], "bonding": "shortest distance across 2.13 Å (In–O, the film's atom first); contacts within 1.17 times their covalent radii and 0.7 Å of both atoms' shortest: In–O 3.2 per nm² at 2.13–2.30 Å, Sb–In 1.1 per nm² at 2.89 Å, Sb–La 2.1 per nm² at 3.35–3.40 Å", "structure": {"cell_A": [[0.0, 8.227, 0.0], [-11.447, 0.0, 0.0], [0.0, 0.0, 56.0]], "symbols": "O O La O In In O La O O O O La O In In O La O O O O La O In In O La O O O O La O In In O La O O O O La O In In O La O O O O La O In In O La O O O O La O In In O La O O O O La O In In O La O O O O La O In In O La O O O O La O In In O La O O O O La O In In O La O O O O La O In In O La O O O O La O In In O La O O O O La O In In O La O O In Sb In Sb In Sb In Sb In Sb In Sb In Sb In Sb In Sb In Sb In Sb In Sb In Sb In Sb In Sb In Sb In Sb In Sb In Sb In Sb In Sb In Sb In Sb In Sb In Sb In Sb In Sb In Sb In Sb In Sb", "substrate_atoms": 140, "positions_from_the_learned_potential_A": [[-1.95, 3.97, 6.94], [-1.94, 0.14, 6.94], [-2.71, 6.17, 7.6], [-5.07, 2.06, 7.53], [-5.81, 0.11, 7.88], [-5.81, 4.0, 7.88], [-0.41, 6.17, 7.97], [-2.79, 2.06, 8.0], [-4.03, 4.6, 8.95], [-4.03, 7.74, 8.95], [-1.07, 3.68, 9.73], [-1.06, 0.43, 9.73], [-5.6, 6.17, 10.43], [-3.51, 2.06, 10.47], [-2.88, 0.02, 10.76], [-2.88, 4.09, 10.77], [-2.26, 6.17, 10.94], [-0.09, 2.06, 11.14], [-4.6, 4.61, 11.97], [-4.6, 7.73, 11.97], [-1.74, 3.62, 12.58], [-1.74, 0.5, 12.58], [-2.95, 6.17, 13.44], [-5.07, 2.06, 13.49], [-5.72, 0.0, 13.76], [-5.72, 4.11, 13.76], [-0.65, 6.17, 14.03], [-2.77, 2.06, 14.07], [-3.98, 4.61, 14.94], [-3.98, 7.73, 14.94], [-1.12, 3.62, 15.55], [-1.12, 0.5, 15.55], [-5.63, 6.17, 16.41], [-3.52, 2.06, 16.46], [-2.86, 0.0, 16.73], [-2.86, 4.11, 16.73], [-2.21, 6.17, 17.0], [-0.09, 2.06, 17.05], [-4.6, 4.61, 17.91], [-4.6, 7.73, 17.91], [-1.74, 3.62, 18.52], [-1.74, 0.5, 18.52], [-2.95, 6.17, 19.38], [-5.07, 2.06, 19.43], [-5.72, 0.0, 19.7], [-5.72, 4.11, 19.7], [-0.65, 6.17, 19.97], [-2.77, 2.06, 20.02], [-3.98, 4.61, 20.88], [-3.98, 7.73, 20.88], [-1.15, 3.66, 21.47], [-1.14, 0.51, 21.48], [-5.6, 6.18, 22.32], [-3.52, 2.06, 22.43], [-2.88, 0.01, 22.66], [-2.88, 4.11, 22.66], [-2.26, 6.17, 22.9], [-0.11, 2.13, 22.95], [-4.59, 4.67, 23.87], [-4.61, 7.7, 23.9], [-1.77, 3.64, 24.48], [-1.81, 0.46, 24.49], [-2.93, 6.12, 25.25], [-5.04, 2.05, 25.35], [-5.69, 0.01, 25.71], [-5.64, 4.14, 25.66], [-0.67, 6.18, 25.64], [-2.77, 2.08, 25.94], [-3.77, 4.2, 26.66], [-3.74, 7.97, 26.74], [-7.67, 3.97, 6.94], [-7.67, 0.14, 6.94], [-8.44, 6.17, 7.6], [-10.79, 2.06, 7.53], [-0.09, 0.11, 7.88], [-0.09, 4.0, 7.88], [-6.13, 6.17, 7.97], [-8.52, 2.06, 8.0], [-9.75, 4.6, 8.95], [-9.75, 7.74, 8.95], [-6.79, 3.68, 9.73], [-6.79, 0.43, 9.73], [-11.32, 6.17, 10.43], [-9.23, 2.06, 10.47], [-8.61, 0.02, 10.76], [-8.61, 4.09, 10.77], [-7.98, 6.17, 10.94], [-5.81, 2.06, 11.14], [-10.33, 4.61, 11.97], [-10.33, 7.73, 11.97], [-7.46, 3.62, 12.58], [-7.46, 0.5, 12.58], [-8.67, 6.17, 13.44], [-10.79, 2.06, 13.49], [0.0, 0.0, 13.76], [0.0, 4.11, 13.76], [-6.38, 6.17, 14.03], [-8.5, 2.06, 14.07], [-9.71, 4.61, 14.94], [-9.71, 7.73, 14.94], [-6.84, 3.62, 15.55], [-6.84, 0.5, 15.55], [-11.36, 6.17, 16.41], [-9.24, 2.06, 16.46], [-8.59, 0.0, 16.73], [-8.59, 4.11, 16.73], [-7.93, 6.17, 17.0], [-5.81, 2.06, 17.05], [-10.33, 4.61, 17.91], [-10.33, 7.73, 17.91], [-7.46, 3.62, 18.52], [-7.46, 0.5, 18.52], [-8.67, 6.17, 19.38], [-10.79, 2.06, 19.43], [0.0, 0.0, 19.7], [0.0, 4.11, 19.7], [-6.38, 6.17, 19.97], [-8.5, 2.06, 20.02], [-9.71, 4.61, 20.88], [-9.71, 7.73, 20.88], [-6.85, 3.61, 21.47], [-6.84, 0.47, 21.49], [-11.39, 6.13, 22.34], [-9.15, 2.05, 22.58], [-8.56, 8.19, 22.65], [-8.56, 4.15, 22.66], [-7.9, 6.16, 23.0], [-5.83, 2.05, 22.99], [-10.39, 4.49, 23.76], [-10.29, 7.69, 23.78], [-7.28, 3.64, 24.41], [-7.4, 0.45, 24.5], [-8.68, 6.21, 25.38], [-11.05, 2.01, 25.28], [-0.01, 8.14, 25.48], [-11.38, 4.21, 25.73], [-6.35, 6.14, 26.28], [-8.75, 2.17, 25.6], [-9.29, 4.32, 26.34], [-9.78, 8.02, 26.7], [-6.38, 2.9, 48.26], [-3.69, 2.63, 49.06], [-6.67, 6.59, 46.62], [-7.63, 1.07, 46.55], [-6.65, 2.51, 44.29], [-3.8, 2.48, 44.29], [-6.65, 6.63, 42.02], [-7.61, 1.11, 42.02], [-6.65, 2.51, 39.74], [-3.8, 2.48, 39.74], [-6.65, 6.63, 37.46], [-7.61, 1.11, 37.46], [-6.65, 2.51, 35.19], [-3.8, 2.48, 35.19], [-6.65, 6.63, 32.91], [-7.61, 1.11, 32.91], [-6.65, 2.56, 30.75], [-3.87, 2.65, 30.65], [-6.51, 6.62, 28.52], [-7.17, 1.21, 28.32], [-10.2, 5.65, 48.26], [-7.51, 5.37, 49.06], [-10.49, 1.11, 46.62], [-0.0, 3.81, 46.55], [-10.47, 5.26, 44.29], [-7.61, 5.22, 44.29], [-10.47, 1.14, 42.02], [-11.43, 3.85, 42.02], [-10.47, 5.26, 39.74], [-7.61, 5.22, 39.74], [-10.47, 1.14, 37.46], [-11.43, 3.85, 37.46], [-10.47, 5.26, 35.19], [-7.61, 5.22, 35.19], [-10.47, 1.14, 32.91], [-11.43, 3.85, 32.91], [-10.61, 4.97, 30.46], [-7.74, 5.18, 30.59], [-9.97, 0.74, 28.61], [-0.32, 3.28, 28.37], [-2.57, 0.16, 48.26], [-11.32, 8.11, 49.06], [-2.85, 3.85, 46.62], [-3.82, 6.55, 46.55], [-2.84, 8.0, 44.29], [-11.43, 7.97, 44.29], [-2.84, 3.88, 42.02], [-3.8, 6.6, 42.02], [-2.84, 8.0, 39.74], [-11.43, 7.97, 39.74], [-2.84, 3.88, 37.46], [-3.8, 6.6, 37.46], [-2.84, 8.0, 35.19], [-11.43, 7.97, 35.19], [-2.84, 3.88, 32.91], [-3.8, 6.6, 32.91], [-2.66, 0.1, 30.92], [-11.33, 7.75, 30.71], [-2.94, 4.4, 28.66], [-3.74, 7.11, 28.62]], "relaxed_positions_A": [[-1.95, 3.97, 6.94], [-1.94, 0.14, 6.94], [-2.71, 6.17, 7.6], [-5.07, 2.06, 7.53], [-5.81, 0.11, 7.88], [-5.81, 4.0, 7.88], [-0.41, 6.17, 7.97], [-2.79, 2.06, 8.0], [-4.03, 4.6, 8.95], [-4.03, 7.74, 8.95], [-1.07, 3.68, 9.73], [-1.06, 0.43, 9.73], [-5.6, 6.17, 10.43], [-3.51, 2.06, 10.47], [-2.88, 0.02, 10.76], [-2.88, 4.09, 10.77], [-2.26, 6.17, 10.94], [-0.09, 2.06, 11.14], [-4.6, 4.61, 11.97], [-4.6, 7.73, 11.97], [-1.74, 3.62, 12.58], [-1.74, 0.5, 12.58], [-2.95, 6.17, 13.44], [-5.07, 2.06, 13.49], [-5.72, 0.0, 13.76], [-5.72, 4.11, 13.76], [-0.65, 6.17, 14.03], [-2.77, 2.06, 14.07], [-3.98, 4.61, 14.94], [-3.98, 7.73, 14.94], [-1.12, 3.62, 15.55], [-1.12, 0.5, 15.55], [-5.63, 6.17, 16.41], [-3.52, 2.06, 16.46], [-2.86, 0.0, 16.73], [-2.86, 4.11, 16.73], [-2.21, 6.17, 17.0], [-0.09, 2.06, 17.05], [-4.6, 4.61, 17.91], [-4.6, 7.73, 17.91], [-1.74, 3.62, 18.52], [-1.74, 0.5, 18.52], [-2.95, 6.17, 19.38], [-5.07, 2.06, 19.43], [-5.72, 0.0, 19.7], [-5.72, 4.11, 19.7], [-0.65, 6.17, 19.97], [-2.77, 2.06, 20.02], [-3.98, 4.61, 20.88], [-3.98, 7.73, 20.88], [-1.14, 3.67, 21.47], [-1.16, 0.54, 21.45], [-5.61, 6.18, 22.32], [-3.5, 2.09, 22.47], [-2.88, 0.01, 22.66], [-2.86, 4.14, 22.69], [-2.26, 6.19, 22.93], [-0.09, 2.13, 22.96], [-4.54, 4.74, 23.93], [-4.74, 7.84, 23.71], [-1.69, 3.63, 24.45], [-1.68, 0.48, 24.39], [-2.91, 6.18, 25.37], [-5.22, 2.12, 25.32], [-5.71, 0.01, 25.64], [-5.62, 4.18, 25.66], [-0.64, 6.16, 25.67], [-2.89, 2.03, 25.8], [-3.78, 4.09, 26.77], [-3.77, 8.16, 26.32], [-7.67, 3.97, 6.94], [-7.67, 0.14, 6.94], [-8.44, 6.17, 7.6], [-10.79, 2.06, 7.53], [-0.09, 0.11, 7.88], [-0.09, 4.0, 7.88], [-6.13, 6.17, 7.97], [-8.52, 2.06, 8.0], [-9.75, 4.6, 8.95], [-9.75, 7.74, 8.95], [-6.79, 3.68, 9.73], [-6.79, 0.43, 9.73], [-11.32, 6.17, 10.43], [-9.23, 2.06, 10.47], [-8.61, 0.02, 10.76], [-8.61, 4.09, 10.77], [-7.98, 6.17, 10.94], [-5.81, 2.06, 11.14], [-10.33, 4.61, 11.97], [-10.33, 7.73, 11.97], [-7.46, 3.62, 12.58], [-7.46, 0.5, 12.58], [-8.67, 6.17, 13.44], [-10.79, 2.06, 13.49], [0.0, 0.0, 13.76], [0.0, 4.11, 13.76], [-6.38, 6.17, 14.03], [-8.5, 2.06, 14.07], [-9.71, 4.61, 14.94], [-9.71, 7.73, 14.94], [-6.84, 3.62, 15.55], [-6.84, 0.5, 15.55], [-11.36, 6.17, 16.41], [-9.24, 2.06, 16.46], [-8.59, 0.0, 16.73], [-8.59, 4.11, 16.73], [-7.93, 6.17, 17.0], [-5.81, 2.06, 17.05], [-10.33, 4.61, 17.91], [-10.33, 7.73, 17.91], [-7.46, 3.62, 18.52], [-7.46, 0.5, 18.52], [-8.67, 6.17, 19.38], [-10.79, 2.06, 19.43], [0.0, 0.0, 19.7], [0.0, 4.11, 19.7], [-6.38, 6.17, 19.97], [-8.5, 2.06, 20.02], [-9.71, 4.61, 20.88], [-9.71, 7.73, 20.88], [-6.86, 3.62, 21.46], [-6.87, 0.48, 21.46], [-11.4, 6.12, 22.38], [-9.14, 2.05, 22.55], [-8.56, 8.18, 22.66], [-8.56, 4.16, 22.67], [-7.88, 6.17, 23.01], [-5.83, 2.03, 22.96], [-10.36, 4.5, 23.78], [-10.27, 7.67, 23.79], [-7.32, 3.7, 24.43], [-7.47, 0.41, 24.54], [-8.67, 6.18, 25.41], [-10.94, 1.99, 25.29], [0.03, 8.13, 25.48], [-11.38, 4.16, 25.76], [-6.33, 6.12, 26.34], [-8.67, 2.19, 25.68], [-9.3, 4.33, 26.42], [-9.78, 7.99, 26.74], [-6.26, 2.58, 48.39], [-3.57, 2.31, 49.19], [-6.55, 6.27, 46.75], [-7.51, 0.75, 46.68], [-6.53, 2.19, 44.42], [-3.67, 2.16, 44.42], [-6.53, 6.31, 42.15], [-7.49, 0.79, 42.15], [-6.53, 2.19, 39.87], [-3.67, 2.16, 39.87], [-6.53, 6.31, 37.59], [-7.49, 0.79, 37.59], [-6.53, 2.19, 35.32], [-3.67, 2.16, 35.32], [-6.53, 6.31, 33.04], [-7.49, 0.79, 33.04], [-6.55, 2.28, 30.85], [-3.75, 2.16, 30.86], [-6.09, 6.49, 28.6], [-7.15, 0.94, 28.45], [-10.08, 5.33, 48.39], [-7.38, 5.05, 49.19], [-10.36, 0.78, 46.75], [0.12, 3.49, 46.68], [-10.34, 4.93, 44.42], [-7.49, 4.9, 44.42], [-10.34, 0.82, 42.15], [-11.31, 3.53, 42.15], [-10.34, 4.93, 39.87], [-7.49, 4.9, 39.87], [-10.34, 0.82, 37.59], [-11.31, 3.53, 37.59], [-10.34, 4.93, 35.32], [-7.49, 4.9, 35.32], [-10.34, 0.82, 33.04], [-11.31, 3.53, 33.04], [-10.43, 4.73, 30.56], [-7.51, 4.96, 30.61], [-9.99, 0.64, 28.67], [-0.23, 3.14, 28.45], [-2.44, -0.16, 48.39], [-11.2, 7.79, 49.19], [-2.73, 3.53, 46.75], [-3.69, 6.23, 46.68], [-2.71, 7.68, 44.42], [-11.31, 7.65, 44.42], [-2.71, 3.56, 42.15], [-3.67, 6.27, 42.15], [-2.71, 7.68, 39.87], [-11.31, 7.65, 39.87], [-2.71, 3.56, 37.59], [-3.67, 6.27, 37.59], [-2.71, 7.68, 35.32], [-11.31, 7.65, 35.32], [-2.71, 3.56, 33.04], [-3.67, 6.27, 33.04], [-2.58, -0.4, 31.0], [-11.21, 7.51, 30.81], [-2.97, 3.95, 28.86], [-3.28, 6.64, 28.66]], "largest_force_eV_per_A": 0.027}, "notes_on_the_results": {"warnings": ["r²SCAN inverts InSb's bands, at least with spin–orbit coupling, so its shifts are those of its p and s levels at Γ, which were told apart once beforehand. Its edges are less sure for that."]}, "run_times": ["structure search with the learned potential PET-MAD and D3 (200 atoms): 508 s on 16 vCPUs (AMD EPYC).", "r²SCAN+rVV10 potentials and edges of a bulk crystal in our DFT code, 2 runs (2 to 20 atoms): 5 to 13 s each on 16 vCPUs (AMD EPYC).", "HSE06 band edges of a bulk crystal in our DFT code (20 atoms): 16 s on 60 vCPUs (AMD EPYC).", "HSE06 band edges of a bulk crystal in our DFT code (2 atoms): 6 s on 16 vCPUs (AMD EPYC).", "r²SCAN+rVV10 relaxation of a slab in our DFT code, 3 runs (60 to 200 atoms): 27 to 2,373 s each on 16 vCPUs (AMD EPYC, Intel Xeon).", "r²SCAN+rVV10 single point of a slab in our DFT code, 3 runs (60 to 200 atoms): 48 to 761 s each on 16 vCPUs (AMD EPYC, Intel Xeon)."]}